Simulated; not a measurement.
{"material": "Pm-3m BaZrO₃(100) on P4₁2₁2 TeO₂(101)", "family": "junctions of semiconductors and insulators", "design": {"substrate": "TeO2", "film": "BaZrO3", "fit": 1}, "method": "One abrupt interface between two stoichiometric slabs in vacuum, at 0 K, with the film strained to the substrate. Indices are on the axes of each space group's standard setting. Each crystal was relaxed beforehand in r²SCAN+rVV10 in VASP. The learned potential PET-MAD ranked its faces and endings, and with D3 chose the arrangement, and but for magnetic metals and some other magnets set the film's thinning and inner displacements and each slab's far face, which DFT holds as they are. r²SCAN+rVV10 in our DFT code (PAW, 480 eV, dipole correction) relaxed up to 6 Å on each side of the interface, and the same atoms of each slab alone, for up to three pairs of endings. The values are those of the pair with the highest work of separation less the cost of its two cuts, which is the potential's less what the bare slabs gain in DFT. Band edges are those of the unstrained bulk crystals in HSE06, plus any spin–orbit shift from r²SCAN in VASP, lined up by the atoms' potentials in each slab's middle, and followed to the interface along any field there.", "check_against_measurements": {"summary": "The valence offsets were compared with published measurements on 103 pairs, whatever face was measured, and the conduction offsets on 40, many of them derived from measured gaps. They were 0.91 and 0.93 eV off (root mean square). Half of the valence offsets were within 0.38 eV, but 19 missed by over 1 eV, and the worst by 3.9 eV. Sorted afterwards, those with a face that is said to be made neutral by a partly filled plane, or with a warning of a field, did no better than predicting no change, and those with a gap of over 6 eV were about 1.2 eV off. The work and the dipole are unchecked. About a fifth of the library was added after this comparison: most of its magnets, ordered alloys and semimetals, every crystal of over 24 atoms, and those with Pr, Nd or a noble gas.", "properties": {"valence offset": {"bar": "missed, with a mean error in a change of 0.92 eV, against a bar of 0.35 and 1.76 for predicting no change", "least_change_taken_as_resolved": "0.95 eV"}, "conduction offset": {"bar": "missed, with a mean error in a change of 0.70 eV, against a bar of 0.35 and 1.42 for predicting no change", "least_change_taken_as_resolved": "0.95 eV"}}}, "warnings": ["Nothing tests how far the two crystals would react in time, or whether this interface could be grown. Other faces, endings or oxygen contents can give very different values."], "caution": "Some of these results are doubtful; see the notes after them.", "substrate": {"formula": "TeO2", "space_group": "P4_12_12", "lattice_lengths_A": [4.776, 4.776, 7.6], "face": "(101)", "cells_in_the_ending": 1, "outer_planes_before_relaxing": "TeO₂, TeO at 0.9 Å, O at 1.2 Å, TeO at 1.7 Å", "on_the_relaxed_bare_face": "each element's outermost atom lies at a depth of 0.0 Å for O and 0.1 Å for Te", "hse06_gap_eV": 4.13, "r2scan_rvv10_gap_without_spin_orbit_coupling_eV": 3.46, "spin_orbit_coupling_included": true, "bare_ionisation_energy_eV": 7.07, "bare_electron_affinity_eV": 2.94}, "film": {"formula": "BaZrO3", "space_group": "Pm-3m", "lattice_lengths_A": [4.195, 4.195, 4.195], "face": "(100)", "cells_in_the_ending": 1, "outer_planes_before_relaxing": "ZrO₂, BaO at 2.1 Å", "on_the_relaxed_bare_face": "each element's outermost atom lies at a depth of 0.0 Å for O, 0.2 Å for Zr and 2.1 Å for Ba", "note": "The lattice lengths are the unstrained crystal's, and the bare levels the strained film's.", "hse06_gap_eV": 4.68, "r2scan_rvv10_gap_without_spin_orbit_coupling_eV": 3.74, "spin_orbit_coupling_included": true, "bare_ionisation_energy_eV": 6.56, "bare_electron_affinity_eV": 1.88}, "fit": "5 cells of BaZrO₃(100) on 2 of TeO₂(101), with [02-1] along [10-1], in 85.7 Å² and 245 atoms; the film is strained by +1.8% and −4.3% in the plane and +0.9% along its normal", "values": {"valence_offset_eV": 0.02, "conduction_offset_eV": 0.58, "work_of_separation_J_per_m2": 1.22, "shortest_distance_across_A": 2.03, "interface_dipole_eV": -0.48, "alignment": "between types I and II, as the two valence edges are nearly level"}, "standard_errors": {}, "definitions": {"valence_offset_eV": "The film's valence edge less the substrate's.", "conduction_offset_eV": "The film's conduction edge less the substrate's.", "work_of_separation_J_per_m2": "The energy to part the interface into two relaxed slabs, with the film still strained.", "shortest_distance_across_A": "The shortest distance between an atom of the substrate and one of the film.", "interface_dipole_eV": "How far joining raises the film's levels against the substrate's, from where a common vacuum level puts them."}, "search": ["the learned potential PET-MAD, with D3's dispersion, relaxed 32 placings of 2 pairs of endings, and has a work of separation of 1.25 J/m² for this one", "TeO₂ ends, before relaxing and in one cell of its face, in TeO₂, TeO at 0.9 Å, O at 1.2 Å, TeO at 1.7 Å", "BaZrO₃ ends, before relaxing and in one cell of its face, in ZrO₂, BaO at 2.1 Å"], "other_endings": ["in the same DFT with BaZrO₃ ending in BaO, ZrO₂ at 2.1 Å, which ranks 0.31 J/m² behind: valence offset +0.12 eV, conduction offset +0.68 eV, dipole −2.23 eV and work of separation 0.90 J/m², with a bare ionisation energy of 4.72 eV for BaZrO₃ and O–Te nearest across (its joined cell's furthest atom, of O, moved 1.20 Å; less sure, for a rearranged joined cell and the start of a reaction or of mixing)"], "bonding": "shortest distance across 2.03 Å (O–Te, the film's atom first); contacts within 1.17 times their covalent radii and 0.7 Å of both atoms' shortest: O–Te 3.5 per nm² at 2.03–2.17 Å, Zr–O 5.8 per nm² at 2.12–2.28 Å", "structure": {"cell_A": [[0.0, 8.976, 0.0], [-9.552, 0.0, 0.0], [0.0, 0.0, 53.76]], "symbols": "Te O O O Te O O Te O O O Te Te O O O Te O O Te O O O Te Te O O O Te O O Te O O O Te Te O O O Te O O Te O O O Te Te O O O Te O O Te O O O Te Te O O O Te O O Te O O O Te Te O O O Te O O Te O O O Te Te O O O Te O O Te O O O Te Te O O O Te O O Te O O O Te Te O O O Te O O Te O O O Te Ba O Zr O O Ba O Zr O O Ba O Zr O O Ba O Zr O O Ba O Zr O O Ba O Zr O O Ba O Zr O O Ba O Zr O O Ba O Zr O O Ba O Zr O O Ba O Zr O O Ba O Zr O O Ba O Zr O O Ba O Zr O O Ba O Zr O O Ba O Zr O O Ba O Zr O O Ba O Zr O O Ba O Zr O O Ba O Zr O O Ba O Zr O O Ba O Zr O O Ba O Zr O O Ba O Zr O O Ba O Zr O O", "substrate_atoms": 120, "positions_from_the_learned_potential_A": [[-0.04, 7.47, 6.94], [-4.05, 5.41, 7.08], [-0.91, 0.23, 6.84], [-0.75, 2.97, 7.34], [-2.1, 1.7, 7.67], [-1.4, 6.71, 8.02], [-3.74, 8.15, 8.43], [-4.61, 4.39, 8.56], [-3.21, 3.12, 8.82], [-3.16, 5.57, 9.71], [-1.66, 1.05, 9.41], [-2.5, 7.32, 9.7], [-0.09, 1.4, 10.85], [-4.12, 7.74, 11.01], [-0.65, 3.18, 11.06], [-1.15, 5.8, 11.57], [-2.28, 4.29, 11.87], [-1.23, 0.51, 12.07], [-3.62, 1.86, 12.49], [-4.67, 7.05, 12.7], [-3.54, 5.57, 12.98], [-3.04, 8.14, 13.51], [-1.73, 3.69, 13.57], [-2.5, 0.96, 13.71], [-0.11, 3.95, 14.9], [-4.12, 1.22, 15.04], [-0.66, 5.74, 15.1], [-1.16, 8.32, 15.63], [-2.28, 6.83, 15.91], [-1.23, 3.05, 16.12], [-3.62, 4.4, 16.54], [-4.67, 0.62, 16.74], [-3.54, 8.11, 17.03], [-3.04, 1.71, 17.55], [-1.73, 6.23, 17.62], [-2.5, 3.5, 17.75], [-0.11, 6.49, 18.95], [-4.12, 3.76, 19.08], [-0.66, 8.29, 19.15], [-1.16, 1.88, 19.67], [-2.28, 0.4, 19.96], [-1.23, 5.59, 20.16], [-3.62, 6.94, 20.58], [-4.64, 3.16, 20.81], [-3.56, 1.64, 21.13], [-3.06, 4.24, 21.64], [-1.74, 8.71, 21.63], [-2.48, 6.04, 21.81], [-0.18, 0.06, 23.02], [-3.96, 6.36, 23.32], [-0.69, 1.91, 22.98], [-1.18, 4.36, 23.75], [-2.13, 2.74, 24.25], [-1.42, 8.31, 24.2], [-3.95, 8.81, 25.89], [-4.5, 5.55, 24.95], [-3.57, 3.92, 25.16], [-2.72, 6.19, 25.86], [-1.16, 2.38, 25.8], [-2.26, 8.13, 26.44], [-4.82, 7.47, 6.94], [-8.83, 5.41, 7.08], [-5.68, 0.23, 6.84], [-5.52, 2.97, 7.34], [-6.88, 1.7, 7.67], [-6.18, 6.71, 8.02], [-8.52, 8.15, 8.43], [-9.38, 4.39, 8.56], [-7.99, 3.12, 8.82], [-7.93, 5.57, 9.71], [-6.44, 1.05, 9.41], [-7.28, 7.32, 9.7], [-4.87, 1.4, 10.85], [-8.89, 7.74, 11.01], [-5.42, 3.18, 11.06], [-5.92, 5.8, 11.57], [-7.05, 4.29, 11.87], [-6.01, 0.51, 12.07], [-8.4, 1.86, 12.49], [-9.44, 7.05, 12.7], [-8.32, 5.57, 12.98], [-7.82, 8.14, 13.51], [-6.51, 3.69, 13.57], [-7.27, 0.96, 13.71], [-4.88, 3.95, 14.9], [-8.9, 1.22, 15.04], [-5.43, 5.74, 15.1], [-5.93, 8.32, 15.63], [-7.05, 6.83, 15.91], [-6.01, 3.05, 16.12], [-8.4, 4.4, 16.54], [-9.44, 0.62, 16.74], [-8.32, 8.11, 17.03], [-7.82, 1.71, 17.55], [-6.51, 6.23, 17.62], [-7.27, 3.5, 17.75], [-4.88, 6.49, 18.95], [-8.9, 3.76, 19.08], [-5.43, 8.29, 19.15], [-5.93, 1.88, 19.67], [-7.05, 0.4, 19.96], [-6.01, 5.59, 20.16], [-8.4, 6.94, 20.58], [-9.45, 3.14, 20.8], [-8.29, 1.66, 21.07], [-7.8, 4.24, 21.63], [-6.39, 8.79, 21.68], [-7.26, 6.04, 21.8], [-5.04, 0.06, 23.13], [-8.96, 6.32, 23.12], [-5.42, 1.86, 23.44], [-5.87, 4.58, 23.64], [-7.03, 3.16, 24.15], [-6.26, 8.17, 24.25], [-8.57, 0.82, 24.61], [-0.05, 5.69, 24.77], [-8.26, 4.47, 25.2], [-8.08, 7.2, 25.86], [-6.31, 2.93, 25.86], [-7.45, 0.03, 25.89], [-1.65, 8.07, 46.8], [-8.35, 7.17, 46.92], [-8.34, 7.17, 44.87], [-9.32, 8.96, 44.82], [-0.71, 6.27, 44.86], [-1.65, 8.07, 42.68], [-8.34, 7.17, 42.7], [-8.34, 7.18, 40.6], [-9.3, 8.97, 40.6], [-0.7, 6.28, 40.6], [-1.66, 8.07, 38.48], [-8.34, 7.18, 38.48], [-8.34, 7.18, 36.37], [-9.3, 8.97, 36.37], [-0.7, 6.28, 36.37], [-1.66, 8.07, 34.25], [-8.34, 7.18, 34.25], [-8.35, 7.18, 32.16], [-9.3, 8.97, 32.27], [-0.7, 6.26, 32.16], [-1.7, 8.08, 30.1], [-8.47, 7.34, 30.04], [-8.4, 7.03, 28.03], [-8.92, 0.13, 27.41], [-0.72, 6.33, 27.97], [-7.38, 0.89, 46.8], [-4.53, 8.96, 46.92], [-4.52, 8.97, 44.87], [-5.5, 1.78, 44.82], [-6.44, 8.06, 44.86], [-7.39, 0.89, 42.68], [-4.52, 8.97, 42.7], [-4.52, 8.97, 40.6], [-5.48, 1.79, 40.6], [-6.43, 8.07, 40.6], [-7.39, 0.89, 38.48], [-4.52, 8.97, 38.48], [-4.52, 8.97, 36.37], [-5.48, 1.79, 36.37], [-6.43, 8.07, 36.37], [-7.39, 0.89, 34.25], [-4.52, 8.97, 34.25], [-4.53, 8.96, 32.15], [-5.49, 1.78, 32.16], [-6.43, 8.07, 32.13], [-7.42, 0.93, 30.03], [-4.43, 8.93, 30.04], [-4.67, 0.05, 28.0], [-5.41, 1.83, 28.23], [-6.39, 8.02, 28.1], [-9.29, 4.48, 46.8], [-6.44, 3.58, 46.92], [-6.43, 3.58, 44.87], [-7.41, 5.37, 44.82], [-8.35, 2.68, 44.86], [-9.3, 4.48, 42.68], [-6.43, 3.58, 42.7], [-6.43, 3.58, 40.6], [-7.39, 5.38, 40.6], [-8.34, 2.69, 40.6], [-9.3, 4.48, 38.48], [-6.43, 3.58, 38.48], [-6.43, 3.58, 36.37], [-7.39, 5.38, 36.37], [-8.34, 2.69, 36.37], [-9.3, 4.48, 34.25], [-6.43, 3.58, 34.25], [-6.43, 3.58, 32.12], [-7.38, 5.4, 32.11], [-8.35, 2.7, 32.15], [-9.28, 4.44, 30.06], [-6.38, 3.58, 30.05], [-6.45, 3.58, 27.86], [-7.38, 5.36, 28.2], [-8.32, 2.73, 28.11], [-5.47, 6.28, 46.8], [-2.62, 5.37, 46.92], [-2.61, 5.38, 44.87], [-3.59, 7.16, 44.82], [-4.53, 4.47, 44.86], [-5.48, 6.28, 42.68], [-2.61, 5.38, 42.7], [-2.61, 5.38, 40.6], [-3.57, 7.18, 40.6], [-4.52, 4.48, 40.6], [-5.48, 6.28, 38.48], [-2.61, 5.38, 38.48], [-2.61, 5.38, 36.37], [-3.57, 7.18, 36.37], [-4.52, 4.48, 36.37], [-5.48, 6.28, 34.25], [-2.61, 5.38, 34.25], [-2.62, 5.38, 32.15], [-3.55, 7.18, 32.22], [-4.51, 4.47, 32.18], [-5.48, 6.24, 30.03], [-2.71, 5.47, 30.02], [-2.66, 5.28, 27.96], [-3.29, 7.34, 28.02], [-4.56, 4.61, 27.98], [-3.56, 2.69, 46.8], [-0.71, 1.78, 46.92], [-0.7, 1.79, 44.87], [-1.68, 3.57, 44.82], [-2.62, 0.88, 44.86], [-3.57, 2.69, 42.68], [-0.7, 1.79, 42.7], [-0.7, 1.79, 40.6], [-1.66, 3.58, 40.6], [-2.61, 0.89, 40.6], [-3.57, 2.69, 38.48], [-0.7, 1.79, 38.48], [-0.7, 1.79, 36.37], [-1.66, 3.58, 36.37], [-2.61, 0.89, 36.37], [-3.57, 2.69, 34.25], [-0.7, 1.79, 34.25], [-0.7, 1.78, 32.11], [-1.65, 3.58, 32.07], [-2.61, 0.91, 32.15], [-3.58, 2.68, 30.05], [-0.6, 1.64, 29.97], [-0.62, 1.93, 27.81], [-1.64, 3.6, 28.27], [-2.38, 0.74, 27.92]], "relaxed_positions_A": [[-0.04, 7.47, 6.94], [-4.05, 5.41, 7.08], [-0.91, 0.23, 6.84], [-0.75, 2.97, 7.34], [-2.1, 1.7, 7.67], [-1.4, 6.71, 8.02], [-3.74, 8.15, 8.43], [-4.61, 4.39, 8.56], [-3.21, 3.12, 8.82], [-3.16, 5.57, 9.71], [-1.66, 1.05, 9.41], [-2.5, 7.32, 9.7], [-0.09, 1.4, 10.85], [-4.12, 7.74, 11.01], [-0.65, 3.18, 11.06], [-1.15, 5.8, 11.57], [-2.28, 4.29, 11.87], [-1.23, 0.51, 12.07], [-3.62, 1.86, 12.49], [-4.67, 7.05, 12.7], [-3.54, 5.57, 12.98], [-3.04, 8.14, 13.51], [-1.73, 3.69, 13.57], [-2.5, 0.96, 13.71], [-0.11, 3.95, 14.9], [-4.12, 1.22, 15.04], [-0.66, 5.74, 15.1], [-1.16, 8.32, 15.63], [-2.28, 6.83, 15.91], [-1.23, 3.05, 16.12], [-3.62, 4.4, 16.54], [-4.67, 0.62, 16.74], [-3.54, 8.11, 17.03], [-3.04, 1.71, 17.55], [-1.73, 6.23, 17.62], [-2.5, 3.5, 17.75], [-0.11, 6.49, 18.95], [-4.12, 3.76, 19.08], [-0.66, 8.29, 19.15], [-1.16, 1.88, 19.67], [-2.28, 0.4, 19.96], [-1.23, 5.59, 20.16], [-3.62, 6.94, 20.58], [-4.64, 3.16, 20.81], [-3.56, 1.64, 21.11], [-3.07, 4.24, 21.62], [-1.74, 8.71, 21.63], [-2.49, 6.04, 21.8], [-0.17, 0.05, 23.01], [-3.96, 6.34, 23.31], [-0.69, 1.89, 22.99], [-1.18, 4.35, 23.76], [-2.13, 2.74, 24.24], [-1.38, 8.26, 24.19], [-3.94, 8.81, 25.9], [-4.5, 5.55, 24.94], [-3.58, 3.92, 25.15], [-2.73, 6.19, 25.86], [-1.2, 2.35, 25.79], [-2.27, 8.12, 26.45], [-4.82, 7.47, 6.94], [-8.83, 5.41, 7.08], [-5.68, 0.23, 6.84], [-5.52, 2.97, 7.34], [-6.88, 1.7, 7.67], [-6.18, 6.71, 8.02], [-8.52, 8.15, 8.43], [-9.38, 4.39, 8.56], [-7.99, 3.12, 8.82], [-7.93, 5.57, 9.71], [-6.44, 1.05, 9.41], [-7.28, 7.32, 9.7], [-4.87, 1.4, 10.85], [-8.89, 7.74, 11.01], [-5.42, 3.18, 11.06], [-5.92, 5.8, 11.57], [-7.05, 4.29, 11.87], [-6.01, 0.51, 12.07], [-8.4, 1.86, 12.49], [-9.44, 7.05, 12.7], [-8.32, 5.57, 12.98], [-7.82, 8.14, 13.51], [-6.51, 3.69, 13.57], [-7.27, 0.96, 13.71], [-4.88, 3.95, 14.9], [-8.9, 1.22, 15.04], [-5.43, 5.74, 15.1], [-5.93, 8.32, 15.63], [-7.05, 6.83, 15.91], [-6.01, 3.05, 16.12], [-8.4, 4.4, 16.54], [-9.44, 0.62, 16.74], [-8.32, 8.11, 17.03], [-7.82, 1.71, 17.55], [-6.51, 6.23, 17.62], [-7.27, 3.5, 17.75], [-4.88, 6.49, 18.95], [-8.9, 3.76, 19.08], [-5.43, 8.29, 19.15], [-5.93, 1.88, 19.67], [-7.05, 0.4, 19.96], [-6.01, 5.59, 20.16], [-8.4, 6.94, 20.58], [-9.44, 3.14, 20.79], [-8.29, 1.66, 21.05], [-7.81, 4.24, 21.62], [-6.41, 8.79, 21.68], [-7.27, 6.03, 21.79], [-5.05, 0.04, 23.1], [-8.96, 6.31, 23.11], [-5.42, 1.84, 23.43], [-5.86, 4.55, 23.64], [-7.02, 3.14, 24.15], [-6.23, 8.16, 24.24], [-8.56, 0.79, 24.61], [-0.04, 5.68, 24.75], [-8.25, 4.46, 25.17], [-8.06, 7.18, 25.86], [-6.33, 2.89, 25.85], [-7.45, 0.0, 25.89], [-1.66, 8.07, 46.79], [-8.36, 7.16, 46.92], [-8.35, 7.17, 44.86], [-9.33, 8.95, 44.82], [-0.71, 6.26, 44.86], [-1.66, 8.06, 42.68], [-8.35, 7.17, 42.7], [-8.35, 7.17, 40.6], [-9.31, 8.96, 40.6], [-0.71, 6.27, 40.6], [-1.66, 8.06, 38.48], [-8.35, 7.17, 38.48], [-8.35, 7.17, 36.37], [-9.31, 8.96, 36.37], [-0.71, 6.27, 36.37], [-1.66, 8.06, 34.25], [-8.35, 7.17, 34.25], [-8.36, 7.18, 32.16], [-9.31, 8.97, 32.25], [-0.71, 6.26, 32.15], [-1.71, 8.07, 30.12], [-8.48, 7.34, 30.03], [-8.4, 7.01, 28.03], [-8.9, 0.12, 27.39], [-0.73, 6.32, 27.98], [-7.39, 0.89, 46.79], [-4.54, 8.96, 46.92], [-4.53, 8.96, 44.86], [-5.51, 1.77, 44.82], [-6.45, 8.05, 44.86], [-7.39, 0.88, 42.68], [-4.53, 8.96, 42.7], [-4.53, 8.96, 40.6], [-5.49, 1.78, 40.6], [-6.44, 8.06, 40.6], [-7.4, 0.88, 38.48], [-4.53, 8.96, 38.48], [-4.53, 8.96, 36.37], [-5.49, 1.78, 36.37], [-6.44, 8.06, 36.37], [-7.4, 0.88, 34.25], [-4.53, 8.96, 34.25], [-4.54, 8.95, 32.15], [-5.49, 1.77, 32.15], [-6.44, 8.06, 32.13], [-7.42, 0.93, 30.04], [-4.43, 8.91, 30.03], [-4.68, 0.04, 27.99], [-5.41, 1.83, 28.24], [-6.39, 8.02, 28.09], [-9.3, 4.48, 46.79], [-6.45, 3.57, 46.92], [-6.44, 3.58, 44.86], [-7.42, 5.36, 44.82], [-8.36, 2.67, 44.86], [-9.3, 4.47, 42.68], [-6.44, 3.58, 42.7], [-6.44, 3.58, 40.6], [-7.4, 5.37, 40.6], [-8.35, 2.68, 40.6], [-9.31, 4.47, 38.48], [-6.44, 3.58, 38.48], [-6.44, 3.58, 36.37], [-7.4, 5.37, 36.37], [-8.35, 2.68, 36.37], [-9.31, 4.47, 34.25], [-6.44, 3.58, 34.25], [-6.43, 3.58, 32.12], [-7.39, 5.39, 32.1], [-8.36, 2.69, 32.14], [-9.28, 4.43, 30.06], [-6.39, 3.58, 30.05], [-6.45, 3.57, 27.85], [-7.38, 5.35, 28.21], [-8.33, 2.72, 28.1], [-5.48, 6.27, 46.79], [-2.63, 5.36, 46.92], [-2.62, 5.37, 44.86], [-3.6, 7.15, 44.82], [-4.53, 4.46, 44.86], [-5.48, 6.27, 42.68], [-2.62, 5.37, 42.7], [-2.62, 5.37, 40.6], [-3.58, 7.17, 40.6], [-4.53, 4.47, 40.6], [-5.49, 6.27, 38.48], [-2.62, 5.37, 38.48], [-2.62, 5.37, 36.37], [-3.58, 7.17, 36.37], [-4.53, 4.47, 36.37], [-5.49, 6.27, 34.25], [-2.62, 5.37, 34.25], [-2.63, 5.37, 32.14], [-3.55, 7.18, 32.2], [-4.51, 4.46, 32.18], [-5.48, 6.23, 30.03], [-2.74, 5.45, 30.01], [-2.67, 5.26, 27.95], [-3.29, 7.34, 28.02], [-4.57, 4.6, 27.96], [-3.57, 2.68, 46.79], [-0.72, 1.77, 46.92], [-0.71, 1.78, 44.86], [-1.69, 3.56, 44.82], [-2.62, 0.87, 44.86], [-3.57, 2.68, 42.68], [-0.71, 1.78, 42.7], [-0.71, 1.78, 40.6], [-1.66, 3.58, 40.6], [-2.62, 0.88, 40.6], [-3.58, 2.68, 38.48], [-0.71, 1.78, 38.48], [-0.71, 1.78, 36.37], [-1.66, 3.58, 36.37], [-2.62, 0.88, 36.37], [-3.58, 2.68, 34.25], [-0.71, 1.78, 34.25], [-0.7, 1.77, 32.12], [-1.65, 3.58, 32.05], [-2.62, 0.9, 32.14], [-3.59, 2.67, 30.05], [-0.6, 1.63, 29.96], [-0.63, 1.92, 27.82], [-1.65, 3.59, 28.27], [-2.37, 0.71, 27.94]], "largest_force_eV_per_A": 0.041}, "notes_on_the_results": {"warnings": ["The joined cell has rearranged, moving an atom of O in TeO₂ by 1.5 Å, and another search could end elsewhere.", "The crystals have begun to react or mix, and the values include that. These atoms have lost at least half of their shortest bonds to their own crystal, and are bonded to the other: 1 O of TeO₂ (from Te to Zr)."]}, "run_times": ["structure search with the learned potential PET-MAD and D3 (245 atoms): 1,108 s on 16 vCPUs (AMD EPYC).", "r²SCAN+rVV10 potentials and edges of a bulk crystal in our DFT code, 2 runs (5 to 12 atoms): 5 s each on 16 vCPUs (AMD EPYC).", "HSE06 band edges of a bulk crystal in our DFT code, 2 runs (5 to 12 atoms): 5 to 10 s each on 16 vCPUs (AMD EPYC).", "r²SCAN+rVV10 relaxation of a slab in our DFT code, 5 runs (120 to 245 atoms): 26 to 1,120 s each on 16 vCPUs (AMD EPYC).", "r²SCAN+rVV10 single point of a slab in our DFT code, 5 runs (120 to 245 atoms): 37 to 472 s each on 16 vCPUs (AMD EPYC, Intel Xeon)."]}